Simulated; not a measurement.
{"material": "Pm-3m ErMg(100) on Pmn2₁ AgCu₂PS₄(010)", "family": "metals on semiconductors and insulators", "design": {"substrate": "AgCu2PS4", "film": "ErMg", "fit": 1}, "method": "One abrupt interface between two stoichiometric slabs in vacuum, at 0 K, with the film strained to the substrate. Indices are on the axes of each space group's standard setting. Each crystal was relaxed beforehand in r²SCAN+rVV10 in VASP. The learned potential PET-MAD ranked its faces and endings, and with D3 chose the arrangement, and but for magnetic metals and some other magnets set the film's thinning and inner displacements and each slab's far face, which DFT holds as they are. r²SCAN+rVV10 in our DFT code (PAW, 480 eV, dipole correction) relaxed up to 6 Å on each side of the interface, and the same atoms of each slab alone, for up to three pairs of endings. The values are those of the pair with the highest work of separation less the cost of its two cuts, which is the potential's less what the bare slabs gain in DFT. Band edges are those of the unstrained bulk crystals in HSE06, plus any spin–orbit shift from r²SCAN in VASP, lined up by the atoms' potentials in each slab's middle, and followed to the interface along any field there.", "check_against_measurements": {"summary": "The barriers were compared with published measurements on 249 pairs, whatever face was measured and with a pair's two barriers related by its measured gap, and were 0.45 eV off for electrons and 0.53 for holes (root mean square), with the largest misses on wide gaps. Their differences between two substrates under one metal beat predicting none, though for electrons only narrowly without the gaps of over 5 eV, but those between two metals on one substrate didn't: they were 0.44 eV off against 0.38, though 70% of those measured at 0.2 eV or more had the right sign. The works were compared with those of 62 pairs, mostly from liquid drops on ceramics or glass and then raised by 28% (the median by which the solid metals' calculated surface energies exceed their liquids' measured surface tensions), and were 0.76 J/m² too high on average, most of all on nitrides, SiC and diamond, and their differences were worse than predicting none (1.04 against 0.54 J/m²). The dipole is unchecked. Where two metals' barriers were calculated to differ by 0.65 eV or more, the measured difference was typically a third of that, so a ranking of metals is the calculation's, and may not hold in real contacts. The 25 electron barriers that were calculated at 0.6 eV or less, with 1.5 eV or more for holes, were 0.5 eV too low on average. About a fifth of the library was added after this comparison: most of its magnets, ordered alloys and semimetals, every crystal of over 24 atoms, and those with Pr, Nd or a noble gas. Eleven electron barriers with those metals, seven of them Cr's, were then 0.77 eV off, or 0.43 without Cr on BN, which was 2.2 eV too low. Three more were stopped unfinished.", "properties": {"electron barrier": {"bar": "missed, with an error in a change of substrate of 0.63 eV, against a bar of 0.40 and 1.31 for predicting no change", "least_change_taken_as_resolved": "0.65 eV"}, "hole barrier": {"bar": "missed, with an error in a change of substrate of 0.80 eV, against a bar of 0.40 and 1.71 for predicting no change", "least_change_taken_as_resolved": "0.8 eV"}}, "failed": {"a barrier's change between two metals on one substrate": "an error of 0.44 eV, against a bar of 0.40 and 0.38 for predicting no change", "work of separation": "an error in a change of 1.04 J/m², against a bar of 0.45 and 0.54 for predicting no change"}}, "known_limit": "Against measurements of liquid metals on crystals with a gap, this method's works of separation did worse than predicting no change. They are those of ideal, clean faces, and can be many times the measured ones, above all on diamond, SiC and nitrides. Where our DFT code holds a lanthanide's 4f shell in the core, it uses pslibrary's PAW files with an added f projector. That projector was set by agreement with VASP, so a repeat in VASP isn't wholly independent.", "warnings": ["The 4f electrons of Er are held in the core, as for a trivalent atom, by pslibrary's PAW files with an added f projector that was set by agreement with VASP.", "Nothing tests how far the two crystals would react in time, or whether this interface could be grown. Other faces, endings or oxygen contents can give very different values."], "caution": "Some of these results are doubtful; see the notes after them.", "substrate": {"formula": "AgCu2PS4", "space_group": "Pmn2_1", "lattice_lengths_A": [7.581, 6.244, 6.148], "face": "(010)", "cells_in_the_ending": 1, "outer_planes_before_relaxing": "Cu₂S₂, PS at 0.8 Å, AgS at 1.2 Å, AgS at 3.0 Å", "on_the_relaxed_bare_face": "each element's outermost atom lies at a depth of 0.0 Å for S, 0.8 Å for Cu, 0.9 Å for P and 1.2 Å for Ag", "hse06_gap_eV": 2.49, "r2scan_rvv10_gap_without_spin_orbit_coupling_eV": 1.58, "spin_orbit_coupling_included": true, "bare_ionisation_energy_eV": 5.96, "bare_electron_affinity_eV": 3.46}, "film": {"formula": "ErMg", "space_group": "Pm-3m", "lattice_lengths_A": [3.749, 3.749, 3.749], "face": "(100)", "cells_in_the_ending": 1, "outer_planes_before_relaxing": "Er, Mg at 1.9 Å", "on_the_relaxed_bare_face": "each element's outermost atom lies at a depth of 0.0 Å for Er and 1.8 Å for Mg", "note": "The lattice lengths are the unstrained crystal's, and the bare levels the strained film's.", "bare_work_function_eV": 3.08}, "fit": "10 cells of ErMg(100) on 3 of AgCu₂PS₄(010), with [010] along [100], in 139.8 Å² and 224 atoms; the film is strained by +1.1% and −1.6% in the plane and +0.4% along its normal", "values": {"electron_barrier_eV": 1.8, "hole_barrier_eV": 0.7, "work_of_separation_J_per_m2": 4.03, "shortest_distance_across_A": 2.51, "interface_dipole_eV": -2.17}, "standard_errors": {"electron_barrier_eV": 0.2, "hole_barrier_eV": 0.2, "interface_dipole_eV": 0.2}, "definitions": {"electron_barrier_eV": "The substrate's conduction edge less the Fermi level.", "hole_barrier_eV": "The Fermi level less the substrate's valence edge.", "work_of_separation_J_per_m2": "The energy to part the interface into two relaxed slabs, with the film still strained.", "shortest_distance_across_A": "The shortest distance between an atom of the substrate and one of the film.", "interface_dipole_eV": "How far joining raises the film's levels against the substrate's, from where a common vacuum level puts them.", "standard_errors": "Rough allowances for tied endings, a field in a slab, charge in r²SCAN's bands or a semimetal's gap on the k-mesh. They aren't statistical, and leave out the method's own error."}, "search": ["the learned potential PET-MAD, with D3's dispersion, relaxed 32 placings of 2 pairs of endings, and has a work of separation of 3.99 J/m² for this one", "AgCu₂PS₄ ends, before relaxing and in one cell of its face, in Cu₂S₂, PS at 0.8 Å, AgS at 1.2 Å, AgS at 3.0 Å", "ErMg ends, before relaxing and in one cell of its face, in Er, Mg at 1.9 Å", "the potential has no spin, and was given Y in place of Er"], "other_endings": [], "bonding": "shortest distance across 2.51 Å (Mg–S, the film's atom first); contacts within 1.17 times their covalent radii and 0.7 Å of both atoms' shortest: Mg–S 4.3 per nm² at 2.51–2.62 Å, Er–S 23.6 per nm² at 2.63–2.89 Å, Er–Cu 11.4 per nm² at 2.71–2.95 Å, Mg–Cu 2.9 per nm² at 2.72–3.04 Å, Er–P 2.1 per nm² at 2.73–2.79 Å, Er–Ag 2.1 per nm² at 3.31–3.34 Å", "structure": {"cell_A": [[0.0, 7.581, 0.0], [-18.444, 0.0, 0.0], [0.0, 0.0, 46.08]], "symbols": "S S Cu Cu S P Ag S S Ag P S Cu Cu S S S S Cu Cu S P Ag S S Ag P S Cu Cu S S S S Cu Cu S P Ag S S Ag P S Cu Cu S S S S Cu Cu S P Ag S S Ag P S Cu Cu S S S S Cu Cu S P Ag S S Ag P S Cu Cu S S S S Cu Cu S P Ag S S Ag P S Cu Cu S S S S Cu Cu S P Ag S S Ag P S Cu Cu S S S S Cu Cu S P Ag S S Ag P S Cu Cu S S S S Cu Cu S P Ag S S Ag P S Cu Cu S S Mg Er Mg Er Mg Er Mg Er Mg Er Mg Er Mg Er Mg Er Mg Er Mg Er Mg Er Mg Er Mg Er Mg Er Mg Er Mg Er Mg Er Mg Er Mg Er Mg Er Mg Er Mg Er Mg Er Mg Er Mg Er Mg Er Mg Er Mg Er Mg Er Mg Er Mg Er Mg Er Mg Er Mg Er Mg Er Mg Er Mg Er Mg Er Mg Er Mg Er", "substrate_atoms": 144, "positions_from_the_learned_potential_A": [[-6.96, 2.13, 6.78], [-6.96, 5.48, 6.79], [-9.03, 1.99, 7.58], [-9.03, 5.6, 7.58], [-10.28, 3.8, 7.29], [-6.2, 3.8, 7.69], [-12.36, 0.01, 8.02], [-9.83, 0.01, 8.2], [-6.68, 3.79, 9.75], [-9.22, 3.79, 9.75], [-9.24, 0.0, 10.2], [-7.18, 7.58, 10.39], [-12.28, 1.93, 10.92], [-12.29, 5.64, 10.93], [-10.02, 1.7, 11.09], [-10.02, 5.89, 11.09], [-6.93, 2.12, 13.09], [-6.93, 5.47, 13.09], [-9.19, 1.88, 13.23], [-9.19, 5.71, 13.23], [-10.26, 3.79, 13.82], [-6.17, 3.79, 14.03], [-12.28, 0.0, 14.28], [-9.79, 0.0, 14.38], [-6.71, 3.79, 16.03], [-9.21, 3.79, 16.13], [-9.25, 0.0, 16.38], [-7.19, 0.0, 16.59], [-12.27, 1.92, 17.18], [-12.27, 5.67, 17.18], [-10.01, 1.68, 17.32], [-10.01, 5.91, 17.32], [-6.79, 2.13, 19.37], [-6.8, 5.5, 19.4], [-9.05, 2.05, 19.37], [-9.08, 5.63, 19.43], [-10.18, 3.8, 20.24], [-6.13, 3.81, 20.51], [-12.12, 7.58, 20.26], [-9.5, 0.08, 20.45], [-7.6, 3.9, 23.43], [-9.46, 5.24, 22.36], [-10.45, 0.01, 22.34], [-7.09, 0.16, 23.32], [-11.91, 1.77, 22.84], [-12.03, 5.92, 22.69], [-11.43, 2.08, 25.15], [-11.45, 5.81, 25.17], [-0.81, 2.13, 6.78], [-0.81, 5.48, 6.79], [-2.88, 1.99, 7.58], [-2.89, 5.6, 7.58], [-4.13, 3.8, 7.29], [-0.05, 3.8, 7.69], [-6.21, 0.01, 8.02], [-3.68, 0.01, 8.2], [-0.53, 3.79, 9.75], [-3.07, 3.79, 9.75], [-3.1, 0.0, 10.2], [-1.04, 7.58, 10.39], [-6.14, 1.93, 10.92], [-6.14, 5.64, 10.93], [-3.87, 1.7, 11.09], [-3.87, 5.89, 11.09], [-0.79, 2.12, 13.09], [-0.79, 5.47, 13.09], [-3.04, 1.88, 13.23], [-3.04, 5.71, 13.23], [-4.11, 3.79, 13.82], [-0.02, 3.79, 14.03], [-6.14, 0.0, 14.28], [-3.64, 0.0, 14.38], [-0.56, 3.79, 16.03], [-3.06, 3.79, 16.13], [-3.1, 0.0, 16.38], [-1.04, 0.0, 16.59], [-6.12, 1.92, 17.18], [-6.12, 5.67, 17.18], [-3.86, 1.68, 17.32], [-3.86, 5.91, 17.32], [-0.83, 2.08, 19.22], [-0.82, 5.44, 19.25], [-3.12, 1.88, 19.46], [-3.07, 5.76, 19.5], [-3.99, 3.84, 20.27], [-0.22, 3.75, 20.34], [-6.24, 0.03, 20.85], [-3.58, 0.03, 20.79], [-0.21, 4.03, 23.48], [-2.24, 3.02, 22.02], [-2.8, 0.72, 22.62], [-0.67, 7.58, 23.0], [-7.59, 1.99, 24.5], [-7.63, 5.85, 24.43], [-4.2, 2.1, 25.23], [-4.12, 5.75, 25.09], [-13.11, 2.13, 6.78], [-13.11, 5.48, 6.79], [-15.18, 1.99, 7.58], [-15.18, 5.6, 7.58], [-16.43, 3.8, 7.29], [-12.35, 3.8, 7.69], [-0.06, 0.01, 8.02], [-15.98, 0.01, 8.2], [-12.82, 3.79, 9.75], [-15.37, 3.79, 9.75], [-15.39, 0.0, 10.2], [-13.33, 7.58, 10.39], [-18.43, 1.93, 10.92], [-18.44, 5.64, 10.93], [-16.17, 1.7, 11.09], [-16.17, 5.89, 11.09], [-13.08, 2.12, 13.09], [-13.08, 5.47, 13.09], [-15.34, 1.88, 13.23], [-15.34, 5.71, 13.23], [-16.41, 3.79, 13.82], [-12.32, 3.79, 14.03], [-18.43, 0.0, 14.28], [-15.93, 0.0, 14.38], [-12.86, 3.79, 16.03], [-15.36, 3.79, 16.13], [-15.39, 0.0, 16.38], [-13.34, 0.0, 16.59], [-18.41, 1.92, 17.18], [-18.41, 5.67, 17.18], [-16.16, 1.68, 17.32], [-16.16, 5.91, 17.32], [-13.09, 2.15, 19.33], [-13.12, 5.44, 19.32], [-15.38, 2.01, 19.44], [-15.41, 5.56, 19.5], [-16.49, 3.76, 20.38], [-12.28, 3.81, 20.27], [-18.42, 7.56, 20.3], [-15.94, 7.57, 20.44], [-12.87, 3.81, 22.28], [-16.6, 2.5, 22.64], [-15.74, 0.2, 22.5], [-13.62, 0.12, 22.71], [-0.46, 1.97, 24.24], [-0.46, 5.9, 24.57], [-15.14, 2.12, 25.2], [-15.18, 5.76, 25.17], [-0.4, 5.83, 39.3], [-2.24, 3.93, 37.31], [-0.4, 5.83, 35.36], [-2.24, 3.93, 33.45], [-0.4, 5.83, 31.57], [-2.18, 3.93, 29.58], [-0.42, 5.99, 27.43], [-2.23, 3.88, 25.51], [-15.15, 5.83, 39.3], [-17.0, 3.93, 37.31], [-15.15, 5.83, 35.36], [-17.0, 3.93, 33.45], [-15.15, 5.83, 31.57], [-17.05, 3.93, 29.57], [-15.15, 5.91, 27.74], [-17.06, 3.93, 25.69], [-11.46, 5.83, 39.3], [-13.31, 3.93, 37.31], [-11.46, 5.83, 35.36], [-13.31, 3.93, 33.45], [-11.46, 5.83, 31.57], [-13.31, 3.93, 29.63], [-11.42, 5.89, 27.74], [-13.29, 3.95, 25.67], [-7.77, 5.83, 39.3], [-9.62, 3.93, 37.31], [-7.77, 5.83, 35.36], [-9.62, 3.93, 33.45], [-7.77, 5.83, 31.57], [-9.59, 3.93, 29.6], [-7.93, 5.95, 27.49], [-9.53, 3.94, 25.47], [-4.09, 5.83, 39.3], [-5.93, 3.93, 37.31], [-4.08, 5.83, 35.36], [-5.93, 3.93, 33.45], [-4.09, 5.83, 31.57], [-5.99, 3.94, 29.58], [-4.0, 5.83, 27.74], [-5.98, 3.96, 25.75], [-0.4, 2.04, 39.3], [-2.24, 0.14, 37.31], [-0.4, 2.04, 35.36], [-2.24, 0.14, 33.45], [-0.4, 2.04, 31.57], [-2.22, 0.14, 29.66], [-0.41, 1.86, 27.45], [-2.35, 0.16, 25.33], [-15.15, 2.04, 39.3], [-17.0, 0.14, 37.31], [-15.15, 2.04, 35.36], [-17.0, 0.14, 33.45], [-15.15, 2.04, 31.57], [-17.04, 0.14, 29.65], [-15.14, 1.96, 27.76], [-16.96, 0.19, 25.06], [-11.46, 2.04, 39.3], [-13.31, 0.14, 37.31], [-11.46, 2.04, 35.36], [-13.31, 0.14, 33.45], [-11.46, 2.04, 31.57], [-13.3, 0.14, 29.69], [-11.42, 1.97, 27.74], [-13.32, 0.14, 25.42], [-7.77, 2.04, 39.3], [-9.62, 0.14, 37.31], [-7.77, 2.04, 35.36], [-9.62, 0.14, 33.45], [-7.77, 2.04, 31.57], [-9.61, 0.14, 29.7], [-7.91, 1.91, 27.48], [-9.57, 0.14, 24.91], [-4.09, 2.04, 39.3], [-5.93, 0.14, 37.31], [-4.08, 2.04, 35.36], [-5.93, 0.14, 33.45], [-4.09, 2.04, 31.57], [-5.97, 0.13, 29.62], [-4.03, 2.03, 27.78], [-5.9, 0.11, 25.71]], "relaxed_positions_A": [[-6.96, 2.13, 6.78], [-6.96, 5.48, 6.79], [-9.03, 1.99, 7.58], [-9.03, 5.6, 7.58], [-10.28, 3.8, 7.29], [-6.2, 3.8, 7.69], [-12.36, 0.01, 8.02], [-9.83, 0.01, 8.2], [-6.68, 3.79, 9.75], [-9.22, 3.79, 9.75], [-9.24, 0.0, 10.2], [-7.18, 7.58, 10.39], [-12.28, 1.93, 10.92], [-12.29, 5.64, 10.93], [-10.02, 1.7, 11.09], [-10.02, 5.89, 11.09], [-6.93, 2.12, 13.09], [-6.93, 5.47, 13.09], [-9.19, 1.88, 13.23], [-9.19, 5.71, 13.23], [-10.26, 3.79, 13.82], [-6.17, 3.79, 14.03], [-12.28, 0.0, 14.28], [-9.79, 0.0, 14.38], [-6.71, 3.79, 16.03], [-9.21, 3.79, 16.13], [-9.25, 0.0, 16.38], [-7.19, 0.0, 16.59], [-12.27, 1.92, 17.18], [-12.27, 5.67, 17.18], [-10.01, 1.68, 17.32], [-10.01, 5.91, 17.32], [-6.76, 2.15, 19.37], [-6.76, 5.49, 19.39], [-9.04, 2.04, 19.38], [-9.06, 5.65, 19.43], [-10.14, 3.81, 20.24], [-6.14, 3.81, 20.54], [-12.19, 7.58, 20.33], [-9.27, 0.07, 20.52], [-7.67, 3.89, 23.5], [-9.48, 5.23, 22.43], [-10.48, 0.0, 22.25], [-7.16, 0.17, 23.41], [-11.9, 1.75, 22.85], [-12.03, 5.9, 22.76], [-11.48, 2.1, 25.14], [-11.51, 5.78, 25.16], [-0.81, 2.13, 6.78], [-0.81, 5.48, 6.79], [-2.88, 1.99, 7.58], [-2.89, 5.6, 7.58], [-4.13, 3.8, 7.29], [-0.05, 3.8, 7.69], [-6.21, 0.01, 8.02], [-3.68, 0.01, 8.2], [-0.53, 3.79, 9.75], [-3.07, 3.79, 9.75], [-3.1, 0.0, 10.2], [-1.04, 7.58, 10.39], [-6.14, 1.93, 10.92], [-6.14, 5.64, 10.93], [-3.87, 1.7, 11.09], [-3.87, 5.89, 11.09], [-0.79, 2.12, 13.09], [-0.79, 5.47, 13.09], [-3.04, 1.88, 13.23], [-3.04, 5.71, 13.23], [-4.11, 3.79, 13.82], [-0.02, 3.79, 14.03], [-6.14, 0.0, 14.28], [-3.64, 0.0, 14.38], [-0.56, 3.79, 16.03], [-3.06, 3.79, 16.13], [-3.1, 0.0, 16.38], [-1.04, 0.0, 16.59], [-6.12, 1.92, 17.18], [-6.12, 5.67, 17.18], [-3.86, 1.68, 17.32], [-3.86, 5.91, 17.32], [-0.8, 2.06, 19.24], [-0.79, 5.44, 19.29], [-3.08, 1.9, 19.44], [-3.04, 5.73, 19.49], [-3.97, 3.83, 20.29], [-0.23, 3.73, 20.39], [-6.32, 0.03, 20.85], [-3.58, 0.04, 20.77], [-0.25, 4.08, 23.54], [-2.3, 3.07, 22.12], [-2.82, 0.72, 22.57], [-0.64, 7.6, 23.11], [-7.67, 1.99, 24.65], [-7.69, 5.86, 24.55], [-4.24, 2.11, 25.16], [-4.17, 5.76, 25.06], [-13.11, 2.13, 6.78], [-13.11, 5.48, 6.79], [-15.18, 1.99, 7.58], [-15.18, 5.6, 7.58], [-16.43, 3.8, 7.29], [-12.35, 3.8, 7.69], [-0.06, 0.01, 8.02], [-15.98, 0.01, 8.2], [-12.82, 3.79, 9.75], [-15.37, 3.79, 9.75], [-15.39, 0.0, 10.2], [-13.33, 7.58, 10.39], [-18.43, 1.93, 10.92], [-18.44, 5.64, 10.93], [-16.17, 1.7, 11.09], [-16.17, 5.89, 11.09], [-13.08, 2.12, 13.09], [-13.08, 5.47, 13.09], [-15.34, 1.88, 13.23], [-15.34, 5.71, 13.23], [-16.41, 3.79, 13.82], [-12.32, 3.79, 14.03], [-18.43, 0.0, 14.28], [-15.93, 0.0, 14.38], [-12.86, 3.79, 16.03], [-15.36, 3.79, 16.13], [-15.39, 0.0, 16.38], [-13.34, 0.0, 16.59], [-18.41, 1.92, 17.18], [-18.41, 5.67, 17.18], [-16.16, 1.68, 17.32], [-16.16, 5.91, 17.32], [-13.07, 2.13, 19.33], [-13.09, 5.45, 19.32], [-15.38, 2.0, 19.44], [-15.39, 5.52, 19.49], [-16.48, 3.75, 20.42], [-12.25, 3.8, 20.27], [-18.43, 7.55, 20.41], [-15.91, 7.54, 20.46], [-12.84, 3.8, 22.26], [-16.69, 2.48, 22.66], [-15.75, 0.19, 22.51], [-13.64, 0.12, 22.85], [-0.43, 1.99, 24.37], [-0.46, 5.92, 24.71], [-15.11, 2.13, 25.24], [-15.16, 5.74, 25.19], [-0.43, 5.83, 39.17], [-2.27, 3.93, 37.18], [-0.42, 5.83, 35.24], [-2.27, 3.93, 33.33], [-0.43, 5.83, 31.44], [-2.2, 3.93, 29.5], [-0.44, 6.0, 27.44], [-2.27, 3.89, 25.5], [-15.18, 5.83, 39.17], [-17.03, 3.93, 37.18], [-15.18, 5.83, 35.24], [-17.02, 3.93, 33.33], [-15.18, 5.83, 31.44], [-17.07, 3.93, 29.52], [-15.22, 5.95, 27.71], [-17.04, 3.92, 25.65], [-11.49, 5.83, 39.17], [-13.34, 3.93, 37.18], [-11.49, 5.83, 35.24], [-13.34, 3.93, 33.33], [-11.49, 5.83, 31.44], [-13.33, 3.94, 29.54], [-11.43, 5.95, 27.72], [-13.31, 3.95, 25.86], [-7.8, 5.83, 39.17], [-9.65, 3.93, 37.18], [-7.8, 5.83, 35.24], [-9.65, 3.93, 33.33], [-7.8, 5.83, 31.44], [-9.63, 3.94, 29.55], [-7.96, 5.95, 27.5], [-9.57, 3.95, 25.48], [-4.11, 5.83, 39.17], [-5.96, 3.93, 37.18], [-4.11, 5.83, 35.24], [-5.96, 3.93, 33.33], [-4.11, 5.83, 31.44], [-5.99, 3.95, 29.49], [-4.01, 5.84, 27.67], [-6.02, 3.96, 25.79], [-0.43, 2.04, 39.17], [-2.27, 0.14, 37.18], [-0.42, 2.04, 35.24], [-2.27, 0.14, 33.33], [-0.43, 2.04, 31.44], [-2.26, 0.15, 29.59], [-0.43, 1.86, 27.41], [-2.39, 0.16, 25.27], [-15.18, 2.04, 39.17], [-17.03, 0.14, 37.18], [-15.18, 2.04, 35.24], [-17.02, 0.14, 33.33], [-15.18, 2.04, 31.44], [-17.07, 0.15, 29.63], [-15.21, 1.92, 27.74], [-16.94, 0.18, 25.04], [-11.49, 2.04, 39.17], [-13.34, 0.14, 37.18], [-11.49, 2.04, 35.24], [-13.34, 0.14, 33.33], [-11.49, 2.04, 31.44], [-13.33, 0.14, 29.61], [-11.42, 1.92, 27.71], [-13.34, 0.14, 25.51], [-7.8, 2.04, 39.17], [-9.65, 0.14, 37.18], [-7.8, 2.04, 35.24], [-9.65, 0.14, 33.33], [-7.8, 2.04, 31.44], [-9.62, 0.15, 29.68], [-7.95, 1.92, 27.5], [-9.66, 0.14, 24.85], [-4.11, 2.04, 39.17], [-5.96, 0.14, 37.18], [-4.11, 2.04, 35.24], [-5.96, 0.14, 33.33], [-4.11, 2.04, 31.44], [-5.97, 0.13, 29.54], [-4.04, 2.02, 27.7], [-5.94, 0.12, 25.74]], "largest_force_eV_per_A": 0.055}, "notes_on_the_results": {"warnings": ["The Fermi level has reached r²SCAN's own valence band, whose carriers hold it back, so the barriers are less sure. The edges are read just behind the relaxed atoms.", "The joined cell has rearranged, moving an atom of S in AgCu₂PS₄ by 2.2 Å, and another search could end elsewhere.", "The crystals have begun to react or mix, and the values include that. These atoms have lost at least half of their shortest bonds to their own crystal, and are bonded to the other: 3 P of AgCu₂PS₄ (from S to Er), 2 S of AgCu₂PS₄ (from P to Mg), 1 Ag of AgCu₂PS₄ (from S to Er) and 4 S of AgCu₂PS₄ (from Cu to Mg)."]}, "run_times": ["structure search with the learned potential PET-MAD and D3 (224 atoms): 990 s on 16 vCPUs (AMD EPYC).", "r²SCAN+rVV10 potentials and edges of a bulk crystal in our DFT code (16 atoms): 9 s on 16 vCPUs (AMD EPYC).", "HSE06 band edges of a bulk crystal in our DFT code (16 atoms): 15 s on 16 vCPUs (AMD EPYC).", "r²SCAN+rVV10 relaxation of a slab in our DFT code, 3 runs (80 to 224 atoms): 72 to 730 s each on 16 vCPUs (AMD EPYC).", "r²SCAN+rVV10 single point of a slab in our DFT code, 3 runs (80 to 224 atoms): 78 to 604 s each on 16 vCPUs (AMD EPYC, Intel Xeon)."]}